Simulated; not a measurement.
{"formula": "Zn2MnTe3", "space_group": "P3m1", "property": "Bader charges", "method": {"name": "r²SCAN+rVV10, with Bader's analysis of the density", "program": "our DFT code", "known_error": "In our tests on over 100 crystals, our DFT code's and VASP's mean charges of an element differed by 0.01 e in the median, and by about 0.3 e at most, in perchlorates, where our DFT code's match a calculation with all the electrons."}, "notes": ["Sites are numbered by element in the order of the structure's list, and are given only where an element's atoms differ by 0.05 e or more.", "A Bader charge is not an oxidation state: in a salt it's usually smaller, and in an alloy it also counts how the atoms share the space.", "Our own script averages the atoms' charges, and gives any maximum of the density on a bond between two like atoms of a non-metal or metalloid to those atoms.", "The values leave out spin–orbit coupling.", "The remaining notes are on the crystal's structure and ground state.", "A non-collinear magnetic order, of which none was calculated, may be lower.", "Without a U, the gap in r²SCAN+rVV10 of a compound with moments on an open d shell can be several times too narrow.", "With spin–orbit coupling a gap in r²SCAN+rVV10 is usually too narrow, so it needn't be nearer the real one than the gap without.", "r²SCAN+rVV10 can choose the wrong magnetic order, or give one to a crystal that really has none."], "caution": "The crystal's structure or ground state is in some doubt; see the notes after the results.", "values": {"mean_charges_e": {"Zn": 0.6, "Mn": 0.96, "Te": -0.72}, "charges_of_unlike_sites_e": {"Te1": -0.87, "Te2": -0.59, "Te3": -0.7}, "mean_basin_volumes_Å3": {"Zn": 17.0, "Mn": 16.9, "Te": 41.1}}, "structure": {"cell": {"a": 4.329, "c": 10.726}, "sites": [["Zn", "1a", 0, 0, 0], ["Zn", "1b", "1/3", "2/3", 0.3252], ["Mn", "1c", "2/3", "1/3", 0.6604], ["Te", "1a", 0, 0, 0.7537], ["Te", "1b", "1/3", "2/3", 0.0796], ["Te", "1c", "2/3", "1/3", 0.407]], "relaxed_in": "r²SCAN+rVV10", "starting_structure": "a guess, made by putting other elements into another crystal's structure, and relaxing or resizing it with learned potentials"}, "ground_state": {"method": "r²SCAN+rVV10", "program": "our DFT code", "energy_above_hull_meV_per_atom": 18, "magnetic_order": "antiferromagnetic"}, "notes_on_the_results": {"notes": ["The remaining notes are on the crystal's structure and ground state.", "In its magnetic order, a distortion strains the crystal by up to 0.3%, which is averaged out in the structure that is given."]}, "run_times": {"this_property": ["Our DFT code, r²SCAN+rVV10 single point with Bader charges (12 atoms, 120 k-points, spin-polarised): 34 s on 16 vCPUs (AMD EPYC)."]}}